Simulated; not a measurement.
{"material": "Cmc2₁ Mg₂PN₃(100) on Pnma LaGaO₃(110)", "family": "junctions of semiconductors and insulators", "design": {"substrate": "LaGaO3", "film": "Mg2PN3", "fit": 1}, "method": "One abrupt interface between two stoichiometric slabs in vacuum, at 0 K, with the film strained to the substrate. Indices are on the axes of each space group's standard setting. Each crystal was relaxed beforehand in r²SCAN+rVV10 in VASP. The learned potential PET-MAD ranked its faces and endings, and with D3 chose the arrangement, and but for magnetic metals and some other magnets set the film's thinning and inner displacements and each slab's far face, which DFT holds as they are. r²SCAN+rVV10 in our DFT code (PAW, 480 eV, dipole correction) relaxed up to 6 Å on each side of the interface, and the same atoms of each slab alone, for up to three pairs of endings. The values are those of the pair with the highest work of separation less the cost of its two cuts, which is the potential's less what the bare slabs gain in DFT. Band edges are those of the unstrained bulk crystals in HSE06, plus any spin–orbit shift from r²SCAN in VASP, lined up by the atoms' potentials in each slab's middle, and followed to the interface along any field there.", "check_against_measurements": {"summary": "The valence offsets were compared with published measurements on 103 pairs, whatever face was measured, and the conduction offsets on 40, many of them derived from measured gaps. They were 0.91 and 0.93 eV off (root mean square). Half of the valence offsets were within 0.38 eV, but 19 missed by over 1 eV, and the worst by 3.9 eV. Sorted afterwards, those with a face that is said to be made neutral by a partly filled plane, or with a warning of a field, did no better than predicting no change, and those with a gap of over 6 eV were about 1.2 eV off. The work and the dipole are unchecked. About a fifth of the library was added after this comparison: most of its magnets, ordered alloys and semimetals, every crystal of over 24 atoms, and those with Pr, Nd or a noble gas.", "properties": {"valence offset": {"bar": "missed, with a mean error in a change of 0.92 eV, against a bar of 0.35 and 1.76 for predicting no change", "least_change_taken_as_resolved": "0.95 eV"}, "conduction offset": {"bar": "missed, with a mean error in a change of 0.70 eV, against a bar of 0.35 and 1.42 for predicting no change", "least_change_taken_as_resolved": "0.95 eV"}}}, "warnings": ["Nothing tests how far the two crystals would react in time, or whether this interface could be grown. Other faces, endings or oxygen contents can give very different values."], "caution": "Some of these results are doubtful; see the notes after them.", "substrate": {"formula": "LaGaO3", "space_group": "Pnma", "lattice_lengths_A": [5.491, 7.771, 5.51], "face": "(110)", "cells_in_the_ending": 1, "outer_planes_before_relaxing": "LaO₂, O at 0.3 Å, Ga₂ at 1.2 Å, LaO₃ at 2.2 Å (the cut goes through a plane of La₂O₅, and leaves it partly filled, with LaO₂)", "on_the_relaxed_bare_face": "each element's outermost atom lies at a depth of 0.0 Å for O, 0.0 Å for La and 1.0 Å for Ga", "hse06_gap_eV": 5.5, "r2scan_rvv10_gap_without_spin_orbit_coupling_eV": 4.46, "spin_orbit_coupling_included": true, "bare_ionisation_energy_eV": 7.04, "bare_electron_affinity_eV": 1.53}, "film": {"formula": "Mg2PN3", "space_group": "Cmc2_1", "lattice_lengths_A": [9.699, 5.637, 4.687], "face": "(100)", "cells_in_the_ending": 1, "outer_planes_before_relaxing": "Mg₂N₂, P₂N₂ at 1.6 Å, Mg₂N₂ at 3.1 Å", "on_the_relaxed_bare_face": "each element's outermost atom lies at a depth of 0.0 Å for Mg, 0.1 Å for N and 1.5 Å for P", "note": "The lattice lengths are the unstrained crystal's, and the bare levels the strained film's.", "hse06_gap_eV": 5.15, "r2scan_rvv10_gap_without_spin_orbit_coupling_eV": 4.32, "spin_orbit_coupling_included": false, "bare_ionisation_energy_eV": 4.36, "bare_electron_affinity_eV": -0.79}, "fit": "2 cells of Mg₂PN₃(100) on 1 of LaGaO₃(110), with [010] along [001], in 52.4 Å² and 186 atoms; the film is strained by +1.5% and −2.2% in the plane and +0.4% along its normal", "values": {"valence_offset_eV": 2.81, "conduction_offset_eV": 2.45, "work_of_separation_J_per_m2": 1.72, "shortest_distance_across_A": 1.95, "interface_dipole_eV": 0.13, "alignment": "staggered (type II), with the lower conduction edge in LaGaO₃ and the higher valence edge in Mg₂PN₃"}, "standard_errors": {}, "definitions": {"valence_offset_eV": "The film's valence edge less the substrate's.", "conduction_offset_eV": "The film's conduction edge less the substrate's.", "work_of_separation_J_per_m2": "The energy to part the interface into two relaxed slabs, with the film still strained.", "shortest_distance_across_A": "The shortest distance between an atom of the substrate and one of the film.", "interface_dipole_eV": "How far joining raises the film's levels against the substrate's, from where a common vacuum level puts them."}, "search": ["the learned potential PET-MAD, with D3's dispersion, relaxed 48 placings of 3 pairs of endings, and has a work of separation of 1.81 J/m² for this one", "LaGaO₃ ends, before relaxing and in one cell of its face, in LaO₂, O at 0.3 Å, Ga₂ at 1.2 Å, LaO₃ at 2.2 Å (the cut goes through a plane of La₂O₅, and leaves it partly filled, with LaO₂)", "Mg₂PN₃ ends, before relaxing and in one cell of its face, in Mg₂N₂, P₂N₂ at 1.6 Å, Mg₂N₂ at 3.1 Å"], "other_endings": ["in the same DFT with LaGaO₃ ending in LaO, O₂ at 0.3 Å, Ga₂ at 1.4 Å, LaO₃ at 2.4 Å (the cut goes through a plane of LaO₃, and leaves it partly filled, with LaO), which ranks 0.08 J/m² behind: valence offset +2.81 eV, conduction offset +2.46 eV, dipole +0.10 eV and work of separation 1.71 J/m², with a bare ionisation energy of 7.07 eV for LaGaO₃ and Mg–O nearest across (its joined cell's furthest atom, of O, moved 0.82 Å)", "in the same DFT with LaGaO₃ ending in LaO₂, O at 0.4 Å, Ga₂ at 1.2 Å, LaO₃ at 2.2 Å (the cut goes through a plane of La₂O₅, and leaves it partly filled, with LaO₂), which ranks 0.18 J/m² behind: valence offset +3.03 eV, conduction offset +2.68 eV, dipole +1.10 eV and work of separation 1.57 J/m², with a bare ionisation energy of 6.29 eV for LaGaO₃ and Mg–O nearest across (its joined cell's furthest atom, of O, moved 1.63 Å; less sure, for a rearranged joined cell)"], "bonding": "shortest distance across 1.95 Å (Mg–O, the film's atom first); contacts within 1.17 times their covalent radii and 0.7 Å of both atoms' shortest: Mg–O 5.7 per nm² at 1.95–1.99 Å, N–La 1.9 per nm² at 2.35 Å", "structure": {"cell_A": [[5.51, 0.0, 0.0], [0.0, 9.515, 0.0], [0.0, 0.0, 53.76]], "symbols": "O O La O Ga Ga O La O O O O La O Ga Ga O La O O O O La O Ga Ga O La O O O O La O Ga Ga O La O O O O La O Ga Ga O La O O O O La O Ga Ga O La O O O O La O Ga Ga O La O O O O La O Ga Ga O La O O O O La O Ga Ga O La O O Mg Mg N N P P N N N N Mg Mg Mg Mg N N P P N N N N Mg Mg Mg Mg N N P P N N N N Mg Mg Mg Mg N N P P N N N N Mg Mg Mg Mg N N P P N N N N Mg Mg Mg Mg N N P P N N N N Mg Mg Mg Mg N N P P N N N N Mg Mg Mg Mg N N P P N N N N Mg Mg", "substrate_atoms": 90, "positions_from_the_learned_potential_A": [[1.87, 9.0, 7.36], [5.1, 1.42, 7.15], [2.83, 1.56, 7.25], [1.74, 3.72, 7.27], [2.76, 4.68, 8.39], [0.24, 0.06, 8.21], [4.14, 5.79, 8.82], [2.73, 7.88, 9.26], [1.26, 1.2, 9.38], [3.32, 3.13, 9.34], [0.29, 8.03, 9.37], [3.96, 0.41, 9.36], [0.16, 3.27, 9.28], [1.48, 5.42, 9.57], [5.45, 6.35, 10.33], [2.82, 1.59, 10.48], [4.01, 7.24, 11.29], [5.48, 9.44, 11.45], [1.57, 2.73, 11.53], [5.13, 4.72, 11.43], [2.39, 0.01, 11.59], [4.3, 2.03, 11.65], [2.72, 4.86, 11.69], [1.24, 6.99, 11.79], [2.76, 7.94, 12.66], [0.0, 3.18, 12.66], [4.28, 8.88, 13.49], [2.78, 1.53, 13.68], [1.23, 4.29, 13.73], [3.14, 6.33, 13.74], [0.38, 1.63, 13.82], [3.99, 3.66, 13.83], [0.03, 6.42, 13.88], [1.52, 8.58, 14.07], [0.0, 0.01, 14.9], [2.76, 4.77, 14.9], [3.99, 0.95, 15.74], [5.48, 3.11, 15.92], [1.52, 5.88, 15.98], [5.13, 7.91, 15.98], [2.37, 3.21, 16.06], [4.28, 5.24, 16.07], [2.73, 8.01, 16.12], [1.23, 0.65, 16.31], [2.76, 1.59, 17.14], [0.0, 6.35, 17.14], [4.28, 2.54, 17.98], [2.78, 4.69, 18.16], [1.23, 7.46, 18.22], [3.14, 9.49, 18.22], [0.38, 4.79, 18.3], [3.99, 6.82, 18.31], [0.03, 0.08, 18.36], [1.52, 2.24, 18.55], [0.0, 3.18, 19.39], [2.76, 7.94, 19.39], [3.99, 4.12, 20.22], [5.48, 6.28, 20.41], [1.52, 9.05, 20.46], [5.13, 1.56, 20.47], [2.37, 6.38, 20.55], [4.28, 8.41, 20.55], [2.73, 1.66, 20.61], [1.23, 3.82, 20.79], [2.75, 4.78, 21.6], [5.5, 0.02, 21.65], [4.26, 5.71, 22.51], [2.79, 7.86, 22.57], [1.19, 1.16, 22.68], [3.09, 3.2, 22.74], [0.37, 8.0, 22.91], [3.94, 0.48, 22.77], [0.02, 3.28, 22.81], [1.51, 5.49, 23.0], [0.04, 6.35, 23.96], [2.68, 1.59, 23.82], [3.99, 7.25, 24.74], [5.35, 9.43, 25.02], [1.52, 2.78, 24.98], [5.22, 4.66, 24.87], [2.21, 0.01, 24.93], [4.22, 2.0, 24.93], [2.81, 4.81, 24.96], [1.3, 6.84, 25.57], [2.68, 7.96, 25.89], [5.34, 3.11, 26.05], [3.7, 8.87, 27.06], [2.73, 1.62, 27.06], [0.35, 1.57, 27.02], [3.77, 3.75, 26.94], [1.22, 3.7, 46.61], [3.05, 1.32, 46.61], [1.06, 1.63, 46.51], [3.21, 4.0, 46.51], [3.98, 3.67, 45.13], [0.3, 6.05, 45.13], [4.27, 1.99, 45.11], [5.51, 4.37, 45.11], [3.22, 4.02, 43.74], [1.06, 1.64, 43.74], [3.08, 1.37, 43.51], [1.2, 3.75, 43.51], [3.96, 3.75, 41.83], [0.31, 1.37, 41.84], [3.81, 1.66, 41.6], [0.46, 4.01, 41.61], [1.23, 3.67, 40.24], [3.03, 6.05, 40.24], [1.5, 1.99, 40.24], [2.76, 4.37, 40.24], [0.46, 4.02, 38.87], [3.81, 1.65, 38.88], [0.31, 1.37, 38.64], [3.96, 3.74, 38.65], [1.2, 3.75, 36.96], [3.07, 1.37, 36.97], [1.06, 1.66, 36.74], [3.21, 4.01, 36.74], [3.99, 3.67, 35.37], [0.28, 6.05, 35.37], [4.26, 1.99, 35.37], [0.0, 4.37, 35.37], [3.22, 4.02, 34.0], [1.05, 1.65, 34.01], [3.05, 1.35, 33.79], [1.21, 3.74, 33.76], [3.95, 3.7, 32.1], [0.31, 1.44, 32.07], [3.74, 1.61, 31.91], [0.45, 3.96, 31.86], [1.24, 3.71, 30.43], [3.08, 6.03, 30.54], [1.46, 1.99, 30.4], [2.78, 4.37, 30.58], [0.55, 4.19, 29.08], [3.8, 1.81, 29.2], [0.16, 1.2, 28.95], [4.03, 4.04, 28.89], [1.22, 8.46, 46.61], [3.05, 6.08, 46.61], [1.06, 6.38, 46.51], [3.21, 8.76, 46.51], [3.98, 8.43, 45.13], [0.3, 1.29, 45.13], [4.27, 6.75, 45.11], [5.51, 9.13, 45.11], [3.22, 8.78, 43.74], [1.06, 6.4, 43.74], [3.08, 6.13, 43.51], [1.2, 8.51, 43.51], [3.96, 8.5, 41.83], [0.31, 6.13, 41.84], [3.81, 6.41, 41.6], [0.46, 8.77, 41.61], [1.23, 8.42, 40.24], [3.03, 1.29, 40.24], [1.5, 6.74, 40.24], [2.76, 9.13, 40.24], [0.46, 8.77, 38.87], [3.81, 6.41, 38.88], [0.31, 6.13, 38.64], [3.96, 8.5, 38.65], [1.2, 8.5, 36.96], [3.07, 6.13, 36.97], [1.06, 6.41, 36.74], [3.21, 8.77, 36.74], [3.99, 8.42, 35.37], [0.28, 1.29, 35.37], [4.26, 6.74, 35.37], [0.0, 9.13, 35.37], [3.22, 8.77, 34.0], [1.05, 6.41, 34.01], [3.08, 6.14, 33.76], [1.2, 8.51, 33.75], [3.98, 8.55, 32.07], [0.33, 6.07, 32.1], [3.85, 6.44, 31.9], [0.5, 8.86, 31.86], [1.25, 8.43, 30.5], [3.0, 1.32, 30.5], [1.56, 6.76, 30.58], [2.78, 9.15, 30.42], [0.45, 8.64, 29.11], [3.83, 6.29, 29.14], [0.38, 6.25, 28.95], [3.96, 8.31, 28.89]], "relaxed_positions_A": [[1.87, 9.0, 7.36], [5.1, 1.42, 7.15], [2.83, 1.56, 7.25], [1.74, 3.72, 7.27], [2.76, 4.68, 8.39], [0.24, 0.06, 8.21], [4.14, 5.79, 8.82], [2.73, 7.88, 9.26], [1.26, 1.2, 9.38], [3.32, 3.13, 9.34], [0.29, 8.03, 9.37], [3.96, 0.41, 9.36], [0.16, 3.27, 9.28], [1.48, 5.42, 9.57], [5.45, 6.35, 10.33], [2.82, 1.59, 10.48], [4.01, 7.24, 11.29], [5.48, 9.44, 11.45], [1.57, 2.73, 11.53], [5.13, 4.72, 11.43], [2.39, 0.01, 11.59], [4.3, 2.03, 11.65], [2.72, 4.86, 11.69], [1.24, 6.99, 11.79], [2.76, 7.94, 12.66], [0.0, 3.18, 12.66], [4.28, 8.88, 13.49], [2.78, 1.53, 13.68], [1.23, 4.29, 13.73], [3.14, 6.33, 13.74], [0.38, 1.63, 13.82], [3.99, 3.66, 13.83], [0.03, 6.42, 13.88], [1.52, 8.58, 14.07], [0.0, 0.01, 14.9], [2.76, 4.77, 14.9], [3.99, 0.95, 15.74], [5.48, 3.11, 15.92], [1.52, 5.88, 15.98], [5.13, 7.91, 15.98], [2.37, 3.21, 16.06], [4.28, 5.24, 16.07], [2.73, 8.01, 16.12], [1.23, 0.65, 16.31], [2.76, 1.59, 17.14], [0.0, 6.35, 17.14], [4.28, 2.54, 17.98], [2.78, 4.69, 18.16], [1.23, 7.46, 18.22], [3.14, 9.49, 18.22], [0.38, 4.79, 18.3], [3.99, 6.82, 18.31], [0.03, 0.08, 18.36], [1.52, 2.24, 18.55], [0.0, 3.18, 19.39], [2.76, 7.94, 19.39], [3.99, 4.12, 20.22], [5.48, 6.28, 20.41], [1.52, 9.05, 20.46], [5.13, 1.56, 20.47], [2.37, 6.38, 20.55], [4.28, 8.41, 20.55], [2.73, 1.66, 20.61], [1.23, 3.82, 20.79], [2.75, 4.77, 21.63], [5.5, 0.01, 21.66], [4.27, 5.72, 22.48], [2.77, 7.86, 22.6], [1.2, 1.17, 22.67], [3.1, 3.18, 22.72], [0.37, 7.99, 22.88], [3.93, 0.47, 22.76], [0.01, 3.27, 22.82], [1.52, 5.48, 23.01], [0.04, 6.34, 23.95], [2.69, 1.6, 23.83], [3.99, 7.25, 24.72], [5.36, 9.43, 25.02], [1.52, 2.8, 24.97], [5.19, 4.66, 24.87], [2.22, -0.0, 24.91], [4.24, 1.99, 24.91], [2.79, 4.83, 25.05], [1.29, 6.87, 25.52], [2.69, 7.97, 25.89], [5.36, 3.1, 26.05], [3.73, 8.88, 27.04], [2.73, 1.61, 27.11], [0.35, 1.52, 26.99], [3.79, 3.72, 26.94], [1.25, 3.69, 46.59], [3.08, 1.31, 46.59], [1.09, 1.62, 46.49], [3.24, 4.0, 46.48], [4.0, 3.66, 45.11], [0.32, 6.04, 45.11], [4.3, 1.98, 45.09], [5.54, 4.36, 45.09], [3.25, 4.01, 43.72], [1.08, 1.63, 43.72], [3.1, 1.36, 43.48], [1.23, 3.74, 43.49], [3.98, 3.74, 41.81], [0.34, 1.36, 41.82], [3.84, 1.65, 41.58], [0.49, 4.01, 41.59], [1.26, 3.66, 40.22], [3.06, 6.04, 40.22], [1.53, 1.98, 40.22], [2.78, 4.37, 40.22], [0.49, 4.01, 38.85], [3.84, 1.65, 38.85], [0.34, 1.37, 38.62], [3.98, 3.74, 38.62], [1.23, 3.74, 36.94], [3.09, 1.36, 36.95], [1.08, 1.65, 36.71], [3.24, 4.01, 36.72], [4.01, 3.66, 35.35], [0.3, 6.04, 35.35], [4.29, 1.98, 35.35], [0.03, 4.37, 35.35], [3.24, 4.01, 33.98], [1.08, 1.65, 33.98], [3.08, 1.34, 33.78], [1.23, 3.73, 33.74], [3.98, 3.69, 32.09], [0.34, 1.43, 32.05], [3.77, 1.6, 31.88], [0.48, 3.94, 31.79], [1.28, 3.68, 30.39], [3.11, 6.01, 30.51], [1.5, 1.97, 30.36], [2.81, 4.35, 30.55], [0.62, 4.15, 29.0], [3.83, 1.79, 29.18], [0.18, 1.16, 28.93], [4.08, 4.02, 28.89], [1.25, 8.45, 46.59], [3.08, 6.07, 46.59], [1.09, 6.38, 46.49], [3.24, 8.75, 46.48], [4.0, 8.42, 45.11], [0.32, 1.28, 45.11], [4.3, 6.74, 45.09], [5.54, 9.12, 45.09], [3.25, 8.77, 43.72], [1.08, 6.39, 43.72], [3.1, 6.12, 43.48], [1.23, 8.5, 43.49], [3.98, 8.5, 41.81], [0.34, 6.12, 41.82], [3.84, 6.4, 41.58], [0.49, 8.76, 41.59], [1.26, 8.42, 40.22], [3.06, 1.28, 40.22], [1.53, 6.74, 40.22], [2.78, 9.12, 40.22], [0.49, 8.76, 38.85], [3.84, 6.4, 38.85], [0.34, 6.12, 38.62], [3.98, 8.49, 38.62], [1.23, 8.5, 36.94], [3.09, 6.12, 36.95], [1.08, 6.4, 36.71], [3.24, 8.76, 36.72], [4.01, 8.42, 35.35], [0.3, 1.28, 35.35], [4.29, 6.74, 35.35], [0.03, 9.12, 35.35], [3.24, 8.76, 33.98], [1.08, 6.4, 33.98], [3.1, 6.13, 33.75], [1.23, 8.5, 33.74], [4.01, 8.54, 32.06], [0.36, 6.06, 32.08], [3.89, 6.42, 31.87], [0.53, 8.85, 31.82], [1.29, 8.4, 30.47], [3.03, 1.3, 30.48], [1.59, 6.74, 30.55], [2.82, 9.13, 30.39], [0.5, 8.61, 29.07], [3.87, 6.26, 29.11], [0.43, 6.23, 28.93], [4.0, 8.28, 28.88]], "largest_force_eV_per_A": 0.042}, "notes_on_the_results": {"warnings": ["LaGaO₃'s bare levels, and so the dipole, are those of its partly filled plane, and may be far from a real surface's. So may the line-up, where the crystals hardly bond."]}, "run_times": ["structure search with the learned potential PET-MAD and D3 (186 atoms): 530 s on 16 vCPUs (Intel Xeon).", "r²SCAN+rVV10 potentials and edges of a bulk crystal in our DFT code, 2 runs (12 to 20 atoms): 6 to 14 s each on 16 vCPUs (AMD EPYC, Intel Xeon).", "HSE06 band edges of a bulk crystal in our DFT code (20 atoms): 12 s on 60 vCPUs (AMD EPYC).", "HSE06 band edges of a bulk crystal in our DFT code (12 atoms): 14 s on 16 vCPUs (AMD EPYC).", "r²SCAN+rVV10 relaxation of a slab in our DFT code, 7 runs (90 to 186 atoms): 35 to 513 s each on 16 vCPUs (AMD EPYC, Intel Xeon).", "r²SCAN+rVV10 single point of a slab in our DFT code, 7 runs (90 to 186 atoms): 36 to 206 s each on 16 vCPUs (AMD EPYC, Intel Xeon)."]}